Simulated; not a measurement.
{"series": "The ideal strength of rock-salt crystals in biaxial tension in (1 1 0)", "what_changes": "the crystal", "about": "These values are gathered from the members' own records, and the series may have further members that aren't given here. A pair of members is compared in the methods that have both. The methods disagree on it if two put it in opposite orders, each by more than any stated margin, and it's otherwise too close to tell if one is within that margin. Signs are counted likewise. A percentage is null where the mean size is within the margin. Agreement between methods doesn't show that they're right.", "quantities": [{"quantity": "the peak stress, in GPa", "methods_and_checks": ["The ideal strength is the first peak of the true stress against the engineering strain, along a path that keeps the cell's periodicity and the symmetry that the load leaves. It is an upper bound for a crystal with no defects, and real ones usually fail far below it. Each functional followed its own path in VASP 6.6.1 (a patched build). Values of this sort haven't been checked against measurements."], "members": [{"member": "rock-salt TiN", "note": "In r²SCAN the path becomes unstable at about 7.8% strain and 36.8 GPa, which is 60% of its highest stress, by a soft phonon at q = (0, 0.5, -0.5). Beyond that the crystal would leave this path. It may fail there, or turn into a less symmetric form that carries more, which wasn't followed. At the highest stress, r²SCAN has a state with moments of up to 0.37 μB that is 2.3 meV an atom lower. On the same structure its stress is about 62.0 GPa, against 61.2 without spin.", "r2SCAN": 61.2, "PBEsol": 60.6, "RPBE": 53.2}, {"member": "rock-salt ZrN", "note": "In r²SCAN the path becomes unstable at about 9.8% strain and 36.2 GPa, which is 70% of its highest stress, by a soft phonon at q = (0, 0.5, -0.5). Beyond that the crystal would leave this path. It may fail there, or turn into a less symmetric form that carries more, which wasn't followed.", "r2SCAN": 51.5, "PBEsol": 52.1, "RPBE": 45.7}, {"member": "rock-salt NbN", "note": "In r²SCAN this structure is unstable, or nearly so, even with no load: its lowest phonon is 10.63i THz at q = (1, 0, 0), and its stiffness's least eigenvalue 65 GPa. So the values are those of a crystal that may distort only as far as its cell and symmetry allow.", "r2SCAN": 58.5, "PBEsol": 59.1, "RPBE": 51.9}], "agreement": {"margin": 0.2, "all methods": {"on_each_member's_sign": {"agree": 3, "disagree": 0}, "on_each_pair's_order": {"agree": 3, "disagree": 0}}, "PBEsol against r2SCAN": {"on_each_member's_sign": {"agree": 3, "disagree": 0}, "on_each_pair's_order": {"agree": 3, "disagree": 0}, "mean_difference": 0.2, "mean_absolute_difference_as_percent_of_the_mean_size": 1.1, "mean_absolute_difference_in_changes_between_members_as_percent_of_their_mean_size": 12.4}, "RPBE against r2SCAN": {"on_each_member's_sign": {"agree": 3, "disagree": 0}, "on_each_pair's_order": {"agree": 3, "disagree": 0}, "mean_difference": -6.8, "mean_absolute_difference_as_percent_of_the_mean_size": 11.9, "mean_absolute_difference_in_changes_between_members_as_percent_of_their_mean_size": 22.7}}}, {"quantity": "the strain at the peak, in per cent", "methods_and_checks": ["The ideal strength is the first peak of the true stress against the engineering strain, along a path that keeps the cell's periodicity and the symmetry that the load leaves. It is an upper bound for a crystal with no defects, and real ones usually fail far below it. Each functional followed its own path in VASP 6.6.1 (a patched build). Values of this sort haven't been checked against measurements."], "members": [{"member": "rock-salt TiN", "note": "In r²SCAN the path becomes unstable at about 7.8% strain and 36.8 GPa, which is 60% of its highest stress, by a soft phonon at q = (0, 0.5, -0.5). Beyond that the crystal would leave this path. It may fail there, or turn into a less symmetric form that carries more, which wasn't followed. At the highest stress, r²SCAN has a state with moments of up to 0.37 μB that is 2.3 meV an atom lower. On the same structure its stress is about 62.0 GPa, against 61.2 without spin.", "r2SCAN": 24.0, "PBEsol": 22.0, "RPBE": 22.0}, {"member": "rock-salt ZrN", "note": "In r²SCAN the path becomes unstable at about 9.8% strain and 36.2 GPa, which is 70% of its highest stress, by a soft phonon at q = (0, 0.5, -0.5). Beyond that the crystal would leave this path. It may fail there, or turn into a less symmetric form that carries more, which wasn't followed.", "r2SCAN": 26.0, "PBEsol": 24.0, "RPBE": 24.0}, {"member": "rock-salt NbN", "note": "In r²SCAN this structure is unstable, or nearly so, even with no load: its lowest phonon is 10.63i THz at q = (1, 0, 0), and its stiffness's least eigenvalue 65 GPa. So the values are those of a crystal that may distort only as far as its cell and symmetry allow.", "r2SCAN": 26.0, "PBEsol": 26.0, "RPBE": 26.0}], "agreement": {"margin": 2.0, "all methods": {"on_each_member's_sign": {"agree": 3, "disagree": 0}, "on_each_pair's_order": {"agree": 0, "disagree": 0, "too_close_to_tell": 3}}, "PBEsol against r2SCAN": {"on_each_member's_sign": {"agree": 3, "disagree": 0}, "on_each_pair's_order": {"agree": 0, "disagree": 0, "too_close_to_tell": 3}, "mean_difference": -1.33, "mean_absolute_difference_as_percent_of_the_mean_size": 5.3, "mean_absolute_difference_in_changes_between_members_as_percent_of_their_mean_size": null}, "RPBE against r2SCAN": {"on_each_member's_sign": {"agree": 3, "disagree": 0}, "on_each_pair's_order": {"agree": 0, "disagree": 0, "too_close_to_tell": 3}, "mean_difference": -1.33, "mean_absolute_difference_as_percent_of_the_mean_size": 5.3, "mean_absolute_difference_in_changes_between_members_as_percent_of_their_mean_size": null}}}]}